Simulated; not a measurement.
{"formula": "SrY2PdO6", "space_group": "P2_1/c", "property": "orbital make-up of the electronic states", "method": {"name": "r²SCAN, with Löwdin's projections of the states", "program": "our DFT code", "known_error": "In our tests on 61 crystals, our DFT code and VASP agreed within 0.05 eV on a centre and 1 point on a share nine times in ten, but another choice of orbitals often changes a share by 10 to 60% of itself, and typically moves a centre by 0.1 eV, or by 0.3 for an early metal's d and 0.7 for a metal's p."}, "notes": ["Our DFT code projects the states on free atoms' orbitals, made orthogonal by Löwdin's method, and our own script averages over energy, so counts and shares are approximate.", "A shell's centre is the mean energy of the middle 80% of its filled states, over all its element's atoms, and its marks are the means around their 10% and 90% points. Its count includes its share of the bonds, so a formally empty shell has one too.", "What a shell has below the lowest energy that is counted, as in the 2s bands of N, O and F, is left out, so its count can be short.", "Energies are from the valence-band top, and states are counted down to −12 eV. A shell may have gaps between its marks, so its centre is a mean and needn't be a level. Weight in a distant band can pull a mark far out, and the centre too.", "The shares of the highest filled and the lowest empty state are means over any states that are degenerate with them. Those within 0.3 eV can differ, since a flatter band nearby can outweigh that state.", "The rest of the states lies in shells that aren't named, such as most elements' outer s, or in no orbital, as between the atoms. Most metals' empty p shells aren't projected on, so their neighbours' counts and shares take in part of that weight.", "The empty d shell of Sr is projected on for the shares, and not for the counts.", "The d shells of Sr and Y are wide enough to take in part of the neighbours' states, so their weight in the filled states can be too high.", "The remaining notes are on the crystal's structure and ground state.", "In our tests on compounds of Rh, Ir, Pd, Pt or Au with oxygen or a halogen, the gap in r²SCAN was typically 30 to 50% narrower than HSE06's, which may itself be too wide."], "caution": "The crystal's structure or ground state is in some doubt; see the notes after the results.", "structure": {"cell": {"a": 5.519, "b": 6.004, "c": 9.983, "beta": 124.26}, "sites": [["Y", "4e", 0.2281, 0.0376, 0.7185], ["Sr", "2a", 0, 0, 0], ["Pd", "2d", 0.5, 0, 0.5], ["O", "4e", 0.1488, 0.1225, 0.2888], ["O", "4e", 0.2108, 0.657, 0.0236], ["O", "4e", 0.4576, 0.2397, 0.1198]], "relaxed_in": "r²SCAN", "starting_structure": "a guess, made by putting other elements into a known structure and scaling its cell"}, "values": {"filled_shells": {"Y 4d": {"electrons_per_atom": 1.2, "centre_eV": -2.69, "lower_mark_eV": -4.7, "upper_mark_eV": -1.0}, "Pd 4d": {"electrons_per_atom": 7.9, "centre_eV": -3.36, "lower_mark_eV": -5.1, "upper_mark_eV": -0.3}, "O 2p": {"electrons_per_atom": 5.0, "centre_eV": -2.19, "lower_mark_eV": -4.5, "upper_mark_eV": -0.6}}, "shares_within_0.3_eV_of_the_valence_band_top_percent": {"O 2p": 60, "Pd 4d": 33, "Y 4d": 2, "Sr 4d": 1, "the rest": 3}, "shares_within_0.3_eV_of_the_conduction_band_bottom_percent": {"O 2p": 43, "Pd 4d": 41, "Y 4d": 6, "Sr 4d": 2, "the rest": 8}, "shares_of_the_highest_filled_state_percent": {"O 2p": 64, "Pd 4d": 31, "Y 4d": 3, "the rest": 3}, "shares_of_the_lowest_empty_state_percent": {"Pd 4d": 40, "O 2p": 36, "Y 4d": 10, "Sr 4d": 7, "the rest": 6}}, "ground_state": {"method": "r²SCAN", "program": "our DFT code", "energy_above_hull_meV_per_atom": 120, "magnetic_order": "none"}, "notes_on_the_results": {"notes": ["The remaining notes are on the crystal's structure and ground state.", "The crystal's relaxation moved far from the starting structure."]}, "run_times": {"this_property": ["Our DFT code, r²SCAN single point with density of states, 2 runs (20 atoms, 60 k-points, 630-point k-mesh for the density of states): 35 to 42 s each on 16 vCPUs (AMD EPYC).", "Of these, the runs added for the analysis of the shells (methods run: r²SCAN) used 9.3 vCPU-minutes.", "Of these, the runs added for the analysis of the band edges (methods run: r²SCAN) used 11 vCPU-minutes.", "A calculation may also rest on runs that weren't added for it."]}}